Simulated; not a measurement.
{"material": "I4₁/amd YPO₄(100) on Pnma SrZnO₂(001)", "family": "junctions of semiconductors and insulators", "design": {"substrate": "SrZnO2", "film": "YPO4", "fit": 1}, "method": "One abrupt interface between two stoichiometric slabs in vacuum, at 0 K, with the film strained to the substrate. Indices are on the axes of each space group's standard setting. Each crystal was relaxed beforehand in r²SCAN+rVV10 in VASP. The learned potential PET-MAD ranked its faces and endings, and with D3 chose the arrangement, and but for magnetic metals and some other magnets set the film's thinning and inner displacements and each slab's far face, which DFT holds as they are. r²SCAN+rVV10 in our DFT code (PAW, 480 eV, dipole correction) relaxed up to 6 Å on each side of the interface, and the same atoms of each slab alone, for up to three pairs of endings. The values are those of the pair with the highest work of separation less the cost of its two cuts, which is the potential's less what the bare slabs gain in DFT. Band edges are those of the unstrained bulk crystals in HSE06, plus any spin–orbit shift from r²SCAN in VASP, lined up by the atoms' potentials in each slab's middle, and followed to the interface along any field there.", "check_against_measurements": {"summary": "The valence offsets were compared with published measurements on 103 pairs, whatever face was measured, and the conduction offsets on 40, many of them derived from measured gaps. They were 0.91 and 0.93 eV off (root mean square). Half of the valence offsets were within 0.38 eV, but 19 missed by over 1 eV, and the worst by 3.9 eV. Sorted afterwards, those with a face that is said to be made neutral by a partly filled plane, or with a warning of a field, did no better than predicting no change, and those with a gap of over 6 eV were about 1.2 eV off. The work and the dipole are unchecked. About a fifth of the library was added after this comparison: most of its magnets, ordered alloys and semimetals, every crystal of over 24 atoms, and those with Pr, Nd or a noble gas.", "properties": {"valence offset": {"bar": "missed, with a mean error in a change of 0.92 eV, against a bar of 0.35 and 1.76 for predicting no change", "least_change_taken_as_resolved": "0.95 eV"}, "conduction offset": {"bar": "missed, with a mean error in a change of 0.70 eV, against a bar of 0.35 and 1.42 for predicting no change", "least_change_taken_as_resolved": "0.95 eV"}}}, "warnings": ["Nothing tests how far the two crystals would react in time, or whether this interface could be grown. Other faces, endings or oxygen contents can give very different values."], "substrate": {"formula": "SrZnO2", "space_group": "Pnma", "lattice_lengths_A": [5.791, 3.333, 11.318], "face": "(001)", "cells_in_the_ending": 1, "outer_planes_before_relaxing": "O, SrZn at 1.0 Å, O₂ at 2.4 Å", "on_the_relaxed_bare_face": "each element's outermost atom lies at a depth of 0.0 Å for O, 0.7 Å for Zn and 1.0 Å for Sr", "hse06_gap_eV": 3.86, "r2scan_rvv10_gap_without_spin_orbit_coupling_eV": 2.74, "spin_orbit_coupling_included": true, "bare_ionisation_energy_eV": 6.43, "bare_electron_affinity_eV": 2.57}, "film": {"formula": "YPO4", "space_group": "I4_1/amd", "lattice_lengths_A": [6.861, 6.861, 6.022], "face": "(100)", "cells_in_the_ending": 1, "outer_planes_before_relaxing": "O₂, Y₂P₂O₄ at 1.2 Å, O₂ at 2.4 Å", "on_the_relaxed_bare_face": "each element's outermost atom lies at a depth of 0.0 Å for O, 1.1 Å for P and 1.3 Å for Y", "note": "The lattice lengths are the unstrained crystal's, and the bare levels the strained film's.", "hse06_gap_eV": 7.87, "r2scan_rvv10_gap_without_spin_orbit_coupling_eV": 6.61, "spin_orbit_coupling_included": true, "bare_ionisation_energy_eV": 8.99, "bare_electron_affinity_eV": 1.12}, "fit": "1 cell of YPO₄(100) on 2 of SrZnO₂(001), with [001] along [100], in 38.6 Å² and 136 atoms; the film is strained by −2.9% and −3.8% in the plane and +1.9% along its normal", "values": {"valence_offset_eV": -0.31, "conduction_offset_eV": 3.7, "work_of_separation_J_per_m2": 1.94, "shortest_distance_across_A": 2.33, "interface_dipole_eV": 2.25, "alignment": "straddling (type I), with the lower conduction edge in SrZnO₂ and the higher valence edge in SrZnO₂"}, "standard_errors": {}, "definitions": {"valence_offset_eV": "The film's valence edge less the substrate's.", "conduction_offset_eV": "The film's conduction edge less the substrate's.", "work_of_separation_J_per_m2": "The energy to part the interface into two relaxed slabs, with the film still strained.", "shortest_distance_across_A": "The shortest distance between an atom of the substrate and one of the film.", "interface_dipole_eV": "How far joining raises the film's levels against the substrate's, from where a common vacuum level puts them."}, "search": ["the learned potential PET-MAD, with D3's dispersion, relaxed 32 placings, and has a work of separation of 2.00 J/m² for this one", "SrZnO₂ ends, before relaxing and in one cell of its face, in O, SrZn at 1.0 Å, O₂ at 2.4 Å", "YPO₄ ends, before relaxing and in one cell of its face, in O₂, Y₂P₂O₄ at 1.2 Å, O₂ at 2.4 Å"], "other_endings": [], "bonding": "shortest distance across 2.33 Å (O–Sr, the film's atom first); contacts within 1.17 times their covalent radii and 0.7 Å of both atoms' shortest: O–Sr 5.2 per nm² at 2.33–2.36 Å, Y–O 5.2 per nm² at 2.36–2.39 Å", "structure": {"cell_A": [[0.0, 5.791, 0.0], [-6.666, 0.0, 0.0], [0.0, 0.0, 56.0]], "symbols": "O Zn Sr O O Sr Zn O O Zn Sr O O Sr Zn O O Zn Sr O O Sr Zn O O Zn Sr O O Sr Zn O O Zn Sr O O Sr Zn O O Zn Sr O O Sr Zn O O Zn Sr O O Sr Zn O O Zn Sr O O Sr Zn O O O Y Y P P O O O O O O O O Y Y P P O O O O O O O O Y Y P P O O O O O O O O Y Y P P O O O O O O O O Y Y P P O O O O O O O O Y Y P P O O O O O O", "substrate_atoms": 64, "positions_from_the_learned_potential_A": [[-0.83, 4.41, 6.78], [-2.5, 3.94, 7.48], [-0.83, 0.88, 7.73], [-2.5, 2.44, 8.78], [-2.5, 5.42, 9.1], [-0.83, 3.9, 10.21], [-2.5, 1.1, 10.34], [-0.83, 1.49, 11.31], [-2.5, 4.29, 12.2], [-0.83, 4.61, 13.22], [-2.5, 1.78, 13.23], [-0.83, 0.29, 14.49], [-0.83, 3.19, 14.66], [-2.5, 4.68, 15.92], [-0.83, 1.71, 15.93], [-2.5, 1.39, 16.95], [-0.83, 4.4, 17.86], [-2.5, 4.08, 18.88], [-0.83, 1.11, 18.89], [-2.5, 2.61, 20.15], [-2.5, 5.5, 20.32], [-0.83, 4.01, 21.57], [-2.5, 1.18, 21.59], [-0.83, 1.5, 22.61], [-2.5, 4.31, 23.51], [-0.84, 4.7, 24.49], [-2.5, 1.88, 24.58], [-0.84, 0.38, 25.74], [-0.84, 3.28, 26.01], [-2.5, 4.85, 27.09], [-0.81, 1.81, 27.33], [-2.5, 1.45, 28.18], [-4.17, 4.41, 6.78], [-5.83, 3.94, 7.48], [-4.17, 0.88, 7.73], [-5.83, 2.44, 8.78], [-5.83, 5.42, 9.1], [-4.17, 3.9, 10.21], [-5.83, 1.1, 10.34], [-4.16, 1.49, 11.31], [-5.83, 4.29, 12.2], [-4.17, 4.61, 13.22], [-5.83, 1.78, 13.23], [-4.17, 0.29, 14.49], [-4.17, 3.19, 14.66], [-5.83, 4.68, 15.92], [-4.17, 1.71, 15.93], [-5.83, 1.39, 16.95], [-4.17, 4.4, 17.86], [-5.83, 4.08, 18.88], [-4.17, 1.11, 18.89], [-5.83, 2.61, 20.15], [-5.83, 5.5, 20.32], [-4.17, 4.01, 21.57], [-5.83, 1.18, 21.59], [-4.17, 1.5, 22.61], [-5.83, 4.32, 23.53], [-4.15, 4.7, 24.49], [-5.83, 1.87, 24.56], [-4.16, 0.38, 25.74], [-4.16, 3.28, 26.01], [-5.83, 4.81, 27.02], [-4.18, 1.81, 27.33], [-5.83, 1.28, 28.17], [-5.84, 1.07, 49.22], [-2.5, 1.63, 49.22], [-2.5, 3.48, 47.93], [-5.83, 5.02, 47.94], [-5.83, 2.05, 48.08], [-2.5, 0.65, 48.08], [-0.34, 3.04, 48.1], [-1.33, 5.45, 48.1], [-4.66, 3.04, 48.1], [-3.68, 5.45, 48.1], [-2.51, 1.48, 46.77], [-5.83, 1.22, 46.77], [-2.51, 4.03, 45.72], [-5.83, 4.47, 45.72], [-5.84, 0.66, 44.51], [-2.5, 2.05, 44.51], [-2.5, 4.94, 44.5], [-5.84, 3.56, 44.5], [-3.7, 0.09, 44.49], [-4.64, 2.61, 44.5], [-1.31, 0.1, 44.5], [-0.37, 2.61, 44.5], [-5.84, 4.46, 43.27], [-2.5, 4.04, 43.28], [-5.83, 1.14, 42.23], [-2.51, 1.56, 42.23], [-2.5, 3.54, 41.0], [-5.84, 4.96, 41.0], [-5.84, 2.05, 41.0], [-2.5, 0.66, 41.0], [-0.36, 3.0, 41.0], [-1.31, 5.5, 41.0], [-4.65, 3.0, 41.0], [-3.69, 5.49, 41.0], [-2.51, 1.56, 39.78], [-5.83, 1.14, 39.78], [-2.5, 4.04, 38.73], [-5.84, 4.46, 38.73], [-5.84, 0.64, 37.51], [-2.5, 2.07, 37.51], [-2.5, 4.95, 37.51], [-5.84, 3.55, 37.51], [-3.7, 0.1, 37.51], [-4.64, 2.6, 37.51], [-1.31, 0.11, 37.51], [-0.36, 2.6, 37.51], [-5.84, 4.46, 36.28], [-2.5, 4.04, 36.28], [-5.83, 1.14, 35.24], [-2.51, 1.56, 35.24], [-2.5, 3.53, 34.02], [-5.84, 4.97, 34.02], [-5.83, 2.05, 34.01], [-2.5, 0.66, 34.01], [-0.36, 3.0, 34.02], [-1.31, 5.5, 34.01], [-4.64, 3.0, 34.01], [-3.69, 5.5, 34.01], [-2.5, 1.57, 32.78], [-5.84, 1.14, 32.78], [-2.5, 4.03, 31.77], [-5.84, 4.47, 31.76], [-5.84, 0.65, 30.47], [-2.5, 2.07, 30.45], [-2.5, 4.96, 30.57], [-5.84, 3.54, 30.56], [-3.7, 0.11, 30.55], [-4.64, 2.6, 30.55], [-1.3, 0.11, 30.55], [-0.37, 2.6, 30.55], [-5.83, 4.43, 29.32], [-2.5, 4.07, 29.33]], "relaxed_positions_A": [[-0.83, 4.41, 6.78], [-2.5, 3.94, 7.48], [-0.83, 0.88, 7.73], [-2.5, 2.44, 8.78], [-2.5, 5.42, 9.1], [-0.83, 3.9, 10.21], [-2.5, 1.1, 10.34], [-0.83, 1.49, 11.31], [-2.5, 4.29, 12.2], [-0.83, 4.61, 13.22], [-2.5, 1.78, 13.23], [-0.83, 0.29, 14.49], [-0.83, 3.19, 14.66], [-2.5, 4.68, 15.92], [-0.83, 1.71, 15.93], [-2.5, 1.39, 16.95], [-0.83, 4.4, 17.86], [-2.5, 4.08, 18.88], [-0.83, 1.11, 18.89], [-2.5, 2.61, 20.15], [-2.5, 5.5, 20.32], [-0.83, 4.01, 21.57], [-2.5, 1.18, 21.59], [-0.83, 1.5, 22.61], [-2.5, 4.3, 23.5], [-0.84, 4.68, 24.49], [-2.5, 1.87, 24.57], [-0.84, 0.37, 25.74], [-0.84, 3.27, 26.01], [-2.5, 4.84, 27.1], [-0.81, 1.8, 27.33], [-2.5, 1.44, 28.18], [-4.17, 4.41, 6.78], [-5.83, 3.94, 7.48], [-4.17, 0.88, 7.73], [-5.83, 2.44, 8.78], [-5.83, 5.42, 9.1], [-4.17, 3.9, 10.21], [-5.83, 1.1, 10.34], [-4.16, 1.49, 11.31], [-5.83, 4.29, 12.2], [-4.17, 4.61, 13.22], [-5.83, 1.78, 13.23], [-4.17, 0.29, 14.49], [-4.17, 3.19, 14.66], [-5.83, 4.68, 15.92], [-4.17, 1.71, 15.93], [-5.83, 1.39, 16.95], [-4.17, 4.4, 17.86], [-5.83, 4.08, 18.88], [-4.17, 1.11, 18.89], [-5.83, 2.61, 20.15], [-5.83, 5.5, 20.32], [-4.17, 4.01, 21.57], [-5.83, 1.18, 21.59], [-4.17, 1.5, 22.61], [-5.83, 4.3, 23.52], [-4.16, 4.68, 24.49], [-5.83, 1.86, 24.56], [-4.16, 0.37, 25.74], [-4.16, 3.27, 26.01], [-5.83, 4.81, 27.02], [-4.19, 1.8, 27.33], [-5.83, 1.26, 28.17], [-5.84, 1.06, 49.23], [-2.5, 1.63, 49.23], [-2.5, 3.47, 47.94], [-5.83, 5.01, 47.94], [-5.83, 2.04, 48.09], [-2.5, 0.65, 48.09], [-0.34, 3.04, 48.1], [-1.33, 5.44, 48.1], [-4.66, 3.04, 48.11], [-3.68, 5.44, 48.11], [-2.51, 1.48, 46.78], [-5.83, 1.21, 46.78], [-2.5, 4.02, 45.73], [-5.83, 4.46, 45.73], [-5.84, 0.65, 44.52], [-2.5, 2.04, 44.52], [-2.5, 4.93, 44.51], [-5.84, 3.55, 44.51], [-3.7, 0.09, 44.5], [-4.64, 2.6, 44.5], [-1.31, 0.09, 44.51], [-0.36, 2.6, 44.51], [-5.84, 4.45, 43.28], [-2.5, 4.03, 43.28], [-5.83, 1.14, 42.24], [-2.51, 1.56, 42.24], [-2.5, 3.53, 41.01], [-5.84, 4.95, 41.01], [-5.84, 2.04, 41.01], [-2.5, 0.65, 41.01], [-0.36, 2.99, 41.01], [-1.31, 5.49, 41.01], [-4.64, 2.99, 41.01], [-3.69, 5.49, 41.01], [-2.51, 1.56, 39.79], [-5.83, 1.13, 39.79], [-2.5, 4.03, 38.74], [-5.84, 4.45, 38.74], [-5.84, 0.63, 37.52], [-2.5, 2.06, 37.52], [-2.5, 4.94, 37.52], [-5.84, 3.54, 37.52], [-3.7, 0.1, 37.52], [-4.64, 2.6, 37.52], [-1.31, 0.1, 37.52], [-0.36, 2.59, 37.52], [-5.84, 4.45, 36.29], [-2.5, 4.03, 36.29], [-5.83, 1.14, 35.25], [-2.51, 1.56, 35.24], [-2.5, 3.53, 34.03], [-5.84, 4.96, 34.03], [-5.83, 2.04, 34.01], [-2.5, 0.65, 34.01], [-0.36, 2.99, 34.02], [-1.31, 5.49, 34.02], [-4.64, 3.0, 34.02], [-3.7, 5.49, 34.02], [-2.5, 1.56, 32.79], [-5.84, 1.13, 32.79], [-2.5, 4.02, 31.77], [-5.84, 4.47, 31.77], [-5.83, 0.64, 30.48], [-2.5, 2.06, 30.46], [-2.5, 4.95, 30.58], [-5.84, 3.54, 30.57], [-3.7, 0.1, 30.55], [-4.64, 2.59, 30.56], [-1.3, 0.1, 30.55], [-0.37, 2.59, 30.55], [-5.83, 4.42, 29.32], [-2.5, 4.06, 29.33]], "largest_force_eV_per_A": 0.067}, "notes_on_the_results": {"warnings": ["In the slab of YPO₄, the elements' potentials have shifted from the bulk's by amounts that differ by 0.61 eV, and their mean places its edges."]}, "run_times": ["structure search with the learned potential PET-MAD and D3 (136 atoms): 438 s on 16 vCPUs (AMD EPYC).", "r²SCAN+rVV10 potentials and edges of a bulk crystal in our DFT code, 2 runs (12 to 16 atoms): 10 to 15 s each on 16 vCPUs (Intel Xeon).", "HSE06 band edges of a bulk crystal in our DFT code, 2 runs (12 to 16 atoms): 8 to 9 s each on 16 vCPUs (AMD EPYC).", "r²SCAN+rVV10 relaxation of a slab in our DFT code, 3 runs (64 to 136 atoms): 60 to 617 s each on 16 vCPUs (AMD EPYC, Intel Xeon).", "r²SCAN+rVV10 single point of a slab in our DFT code, 3 runs (64 to 136 atoms): 44 to 246 s each on 16 vCPUs (Intel Xeon)."]}